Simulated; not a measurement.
{"material": "I-42d CdSiAs₂(101) on F-43m CdS(110)", "family": "junctions of semiconductors and insulators", "design": {"substrate": "CdS F-43m", "film": "CdSiAs2", "fit": 1}, "method": "One abrupt interface between two stoichiometric slabs in vacuum, at 0 K, with the film strained to the substrate. Indices are on the axes of each space group's standard setting. Each crystal was relaxed beforehand in r²SCAN+rVV10 in VASP. The learned potential PET-MAD ranked its faces and endings, and with D3 chose the arrangement, and but for magnetic metals and some other magnets set the film's thinning and inner displacements and each slab's far face, which DFT holds as they are. r²SCAN+rVV10 in our DFT code (PAW, 480 eV, dipole correction) relaxed up to 6 Å on each side of the interface, and the same atoms of each slab alone, for up to three pairs of endings. The values are those of the pair with the highest work of separation less the cost of its two cuts, which is the potential's less what the bare slabs gain in DFT. Band edges are those of the unstrained bulk crystals in HSE06, plus any spin–orbit shift from r²SCAN in VASP, lined up by the atoms' potentials in each slab's middle, and followed to the interface along any field there.", "check_against_measurements": {"summary": "The valence offsets were compared with published measurements on 103 pairs, whatever face was measured, and the conduction offsets on 40, many of them derived from measured gaps. They were 0.91 and 0.93 eV off (root mean square). Half of the valence offsets were within 0.38 eV, but 19 missed by over 1 eV, and the worst by 3.9 eV. Sorted afterwards, those with a face that is said to be made neutral by a partly filled plane, or with a warning of a field, did no better than predicting no change, and those with a gap of over 6 eV were about 1.2 eV off. The work and the dipole are unchecked. About a fifth of the library was added after this comparison: most of its magnets, ordered alloys and semimetals, every crystal of over 24 atoms, and those with Pr, Nd or a noble gas.", "properties": {"valence offset": {"bar": "missed, with a mean error in a change of 0.92 eV, against a bar of 0.35 and 1.76 for predicting no change", "least_change_taken_as_resolved": "0.95 eV"}, "conduction offset": {"bar": "missed, with a mean error in a change of 0.70 eV, against a bar of 0.35 and 1.42 for predicting no change", "least_change_taken_as_resolved": "0.95 eV"}}}, "known_limit": "Our DFT code often warns that a k-mesh, which is shifted off Γ, lacks the crystal's symmetry. For 107 bulk crystals with that warning, the HSE06 gaps were within 0.1 eV of VASP's. Its effect on the slabs is untested.", "warnings": ["Nothing tests how far the two crystals would react in time, or whether this interface could be grown. Other faces, endings or oxygen contents can give very different values."], "caution": "Some of these results are doubtful; see the notes after them.", "substrate": {"formula": "CdS", "space_group": "F-43m", "lattice_lengths_A": [5.862, 5.862, 5.862], "face": "(110)", "cells_in_the_ending": 1, "outer_planes_before_relaxing": "CdS, CdS at 2.1 Å", "on_the_relaxed_bare_face": "each element's outermost atom lies at a depth of 0.0 Å for S and 0.7 Å for Cd", "hse06_gap_eV": 2.11, "r2scan_rvv10_gap_without_spin_orbit_coupling_eV": 1.5, "spin_orbit_coupling_included": true, "bare_ionisation_energy_eV": 6.7, "bare_electron_affinity_eV": 4.59}, "film": {"formula": "CdSiAs2", "space_group": "I-42d", "lattice_lengths_A": [5.9, 5.9, 10.918], "face": "(101)", "cells_in_the_ending": 2, "outer_planes_before_relaxing": "Cd, As at 0.6 Å, Cd at 1.3 Å, As₂ at 2.2 Å", "on_the_relaxed_bare_face": "each element's outermost atom lies at a depth of 0.0 Å for As, 0.5 Å for Cd and 2.1 Å for Si", "note": "The lattice lengths are the unstrained crystal's, and the bare levels the strained film's.", "hse06_gap_eV": 1.45, "r2scan_rvv10_gap_without_spin_orbit_coupling_eV": 1.13, "spin_orbit_coupling_included": true, "bare_ionisation_energy_eV": 5.09, "bare_electron_affinity_eV": 3.64}, "fit": "2 cells of CdSiAs₂(101) on 3 of CdS(110), with [010] along [001], in 72.9 Å² and 146 atoms; the film is strained by +0.2% and −0.6% in the plane and +0.3% along its normal", "values": {"valence_offset_eV": 1.16, "conduction_offset_eV": 0.5, "work_of_separation_J_per_m2": 0.71, "shortest_distance_across_A": 2.26, "interface_dipole_eV": -0.45, "alignment": "staggered (type II), with the lower conduction edge in CdS and the higher valence edge in CdSiAs₂"}, "standard_errors": {}, "definitions": {"valence_offset_eV": "The film's valence edge less the substrate's.", "conduction_offset_eV": "The film's conduction edge less the substrate's.", "work_of_separation_J_per_m2": "The energy to part the interface into two relaxed slabs, with the film still strained.", "shortest_distance_across_A": "The shortest distance between an atom of the substrate and one of the film.", "interface_dipole_eV": "How far joining raises the film's levels against the substrate's, from where a common vacuum level puts them."}, "search": ["the learned potential PET-MAD, with D3's dispersion, relaxed 32 placings, and has a work of separation of 0.73 J/m² for this one", "CdS ends, before relaxing and in one cell of its face, in CdS, CdS at 2.1 Å", "CdSiAs₂(101) is made neutral by a partly filled outer plane, and ends, before relaxing and in 2 cells of its face, in Cd, As at 0.6 Å, Cd at 1.3 Å, As₂ at 2.2 Å"], "other_endings": [], "bonding": "shortest distance across 2.26 Å (Si–S, the film's atom first); contacts within 1.17 times their covalent radii and 0.7 Å of both atoms' shortest: Si–S 1.4 per nm² at 2.26 Å, Cd–S 2.7 per nm² at 2.49–2.54 Å, As–Cd 4.1 per nm² at 2.57–2.78 Å", "structure": {"cell_A": [[0.0, 5.862, 0.0], [-12.435, 0.0, 0.0], [0.0, 0.0, 61.44]], "symbols": "Cd S Cd S Cd S Cd S Cd S Cd S Cd S Cd S Cd S Cd S Cd S Cd S Cd S Cd S Cd S Cd S Cd S Cd S Cd S Cd S Cd S Cd S Cd S Cd S Cd S Cd S Cd S Cd S Cd S Cd S Cd S Cd S Cd S Cd As Cd As As Si Si As As Si Si As As Cd Cd As As Cd Cd As As Si Si As As Si Si As As Cd Cd As As Cd Cd As As Si Si As As Si Si As As Cd Cd As As Cd Cd As As Si Si As As Si Si As As Cd Cd As As Cd Cd As As Si Si As As Si Si As As Cd As Cd", "substrate_atoms": 66, "positions_from_the_learned_potential_A": [[-8.28, 0.44, 7.38], [-6.21, 1.59, 6.73], [-6.21, 2.96, 8.83], [-8.28, 4.42, 9.0], [-8.29, 0.05, 11.06], [-6.21, 1.51, 10.97], [-6.22, 2.93, 13.07], [-8.29, 4.4, 13.07], [-8.29, 0.0, 15.15], [-6.22, 1.47, 15.15], [-6.22, 2.93, 17.22], [-8.29, 4.4, 17.22], [-8.29, 0.0, 19.29], [-6.22, 1.47, 19.29], [-6.22, 2.93, 21.36], [-8.29, 4.4, 21.36], [-8.28, 0.15, 23.27], [-6.1, 1.4, 23.31], [-6.08, 3.12, 25.2], [-8.33, 4.23, 25.08], [-8.31, 0.11, 26.87], [-6.02, 1.15, 26.77], [-4.14, 0.44, 7.38], [-2.06, 1.59, 6.73], [-2.07, 2.96, 8.83], [-4.14, 4.42, 9.0], [-4.14, 0.05, 11.06], [-2.07, 1.51, 10.97], [-2.07, 2.93, 13.07], [-4.15, 4.4, 13.07], [-4.15, 0.0, 15.15], [-2.07, 1.47, 15.15], [-2.07, 2.93, 17.22], [-4.15, 4.4, 17.22], [-4.15, 0.0, 19.29], [-2.07, 1.47, 19.29], [-2.07, 2.93, 21.36], [-4.15, 4.4, 21.36], [-4.07, 5.74, 23.57], [-2.09, 1.49, 23.58], [-2.1, 2.81, 25.73], [-4.01, 4.43, 25.87], [-4.21, 5.76, 28.2], [-1.99, 1.43, 28.31], [-12.43, 0.44, 7.38], [-10.36, 1.59, 6.73], [-10.36, 2.96, 8.83], [-12.43, 4.42, 9.0], [-12.43, 0.05, 11.06], [-10.36, 1.51, 10.97], [-10.36, 2.93, 13.07], [0.0, 4.4, 13.07], [0.0, 0.0, 15.15], [-10.36, 1.47, 15.15], [-10.36, 2.93, 17.22], [0.0, 4.4, 17.22], [0.0, 0.0, 19.29], [-10.36, 1.47, 19.29], [-10.36, 2.93, 21.36], [0.0, 4.4, 21.36], [-0.09, 5.8, 23.47], [-10.46, 1.41, 23.36], [-10.5, 2.97, 25.33], [-0.12, 4.39, 25.63], [-12.42, 5.62, 27.87], [-10.5, 1.3, 27.23], [-5.0, 5.52, 54.24], [-3.48, 1.58, 54.71], [-1.78, 5.84, 53.45], [-11.92, 1.23, 53.14], [-6.19, 3.68, 52.99], [-10.39, 5.71, 52.06], [-4.17, 2.44, 52.64], [-2.26, 3.73, 51.94], [-8.32, 0.81, 52.23], [-0.34, 2.51, 51.34], [-6.56, 5.34, 51.31], [-10.89, 3.87, 50.81], [-4.76, 0.98, 50.85], [-8.82, 2.36, 50.08], [-2.74, 5.41, 49.97], [-0.81, 1.25, 49.37], [-7.04, 4.15, 49.33], [-11.35, 5.39, 48.72], [-5.13, 2.46, 48.72], [-9.33, 0.99, 47.84], [-3.12, 3.92, 47.84], [-7.53, 5.4, 47.41], [-1.32, 2.46, 47.41], [-11.84, 3.7, 46.76], [-5.63, 0.77, 46.76], [-9.95, 2.46, 46.1], [-3.73, 5.39, 46.1], [-8.15, 3.93, 45.67], [-1.93, 1.0, 45.67], [-6.14, 2.45, 44.8], [-12.35, 5.39, 44.8], [-10.45, 1.23, 44.15], [-4.23, 4.16, 44.15], [-8.54, 5.39, 43.51], [-2.32, 2.46, 43.51], [-6.52, 0.99, 42.64], [-0.3, 3.92, 42.64], [-4.72, 5.4, 42.2], [-10.94, 2.46, 42.2], [-9.03, 3.7, 41.55], [-2.82, 0.77, 41.55], [-7.14, 2.46, 40.9], [-0.92, 5.39, 40.9], [-5.34, 3.93, 40.46], [-11.55, 1.0, 40.46], [-3.33, 2.45, 39.59], [-9.54, 5.39, 39.59], [-7.64, 1.23, 38.95], [-1.42, 4.16, 38.95], [-5.72, 5.39, 38.3], [-11.94, 2.46, 38.3], [-3.71, 0.99, 37.43], [-9.93, 3.92, 37.43], [-1.91, 5.4, 36.99], [-8.13, 2.46, 36.99], [-6.22, 3.7, 36.35], [-0.01, 0.77, 36.35], [-4.32, 2.46, 35.69], [-10.54, 5.39, 35.69], [-2.53, 3.93, 35.25], [-8.74, 1.0, 35.25], [-0.52, 2.45, 34.39], [-6.73, 5.39, 34.39], [-4.74, 1.19, 33.78], [-11.12, 4.2, 33.72], [-2.93, 5.26, 32.93], [-9.26, 2.45, 33.16], [-0.99, 1.04, 32.14], [-7.12, 3.77, 32.43], [-11.64, 5.4, 31.74], [-5.24, 2.45, 31.86], [-3.57, 3.76, 30.77], [-9.67, 0.73, 31.26], [-1.67, 2.43, 30.31], [-7.73, 5.3, 30.79], [-12.27, 3.95, 29.93], [-5.75, 0.69, 30.41], [-10.12, 2.53, 29.41], [-8.29, 4.29, 28.83], [-6.59, 2.48, 28.77]], "relaxed_positions_A": [[-8.28, 0.44, 7.38], [-6.21, 1.59, 6.73], [-6.21, 2.96, 8.83], [-8.28, 4.42, 9.0], [-8.29, 0.05, 11.06], [-6.21, 1.51, 10.97], [-6.22, 2.93, 13.07], [-8.29, 4.4, 13.07], [-8.29, 0.0, 15.15], [-6.22, 1.47, 15.15], [-6.22, 2.93, 17.22], [-8.29, 4.4, 17.22], [-8.29, 0.0, 19.29], [-6.22, 1.47, 19.29], [-6.22, 2.93, 21.36], [-8.29, 4.4, 21.36], [-8.28, 0.15, 23.29], [-6.1, 1.4, 23.31], [-6.07, 3.11, 25.23], [-8.31, 4.23, 25.08], [-8.3, 0.13, 26.9], [-5.99, 1.13, 26.77], [-4.14, 0.44, 7.38], [-2.06, 1.59, 6.73], [-2.07, 2.96, 8.83], [-4.14, 4.42, 9.0], [-4.14, 0.05, 11.06], [-2.07, 1.51, 10.97], [-2.07, 2.93, 13.07], [-4.15, 4.4, 13.07], [-4.15, 0.0, 15.15], [-2.07, 1.47, 15.15], [-2.07, 2.93, 17.22], [-4.15, 4.4, 17.22], [-4.15, 0.0, 19.29], [-2.07, 1.47, 19.29], [-2.07, 2.93, 21.36], [-4.15, 4.4, 21.36], [-4.07, 5.74, 23.59], [-2.1, 1.49, 23.57], [-2.09, 2.78, 25.78], [-4.0, 4.42, 25.86], [-4.23, 5.7, 28.27], [-2.0, 1.43, 28.3], [-12.43, 0.44, 7.38], [-10.36, 1.59, 6.73], [-10.36, 2.96, 8.83], [-12.43, 4.42, 9.0], [-12.43, 0.05, 11.06], [-10.36, 1.51, 10.97], [-10.36, 2.93, 13.07], [0.0, 4.4, 13.07], [0.0, 0.0, 15.15], [-10.36, 1.47, 15.15], [-10.36, 2.93, 17.22], [0.0, 4.4, 17.22], [0.0, 0.0, 19.29], [-10.36, 1.47, 19.29], [-10.36, 2.93, 21.36], [0.0, 4.4, 21.36], [-0.09, 5.8, 23.49], [-10.46, 1.41, 23.35], [-10.49, 2.99, 25.34], [-0.13, 4.39, 25.62], [-12.41, 5.62, 27.88], [-10.5, 1.31, 27.21], [-5.01, 5.52, 54.25], [-3.49, 1.59, 54.72], [-1.79, 5.85, 53.45], [-11.93, 1.24, 53.15], [-6.2, 3.69, 52.99], [-10.4, 5.72, 52.07], [-4.19, 2.44, 52.64], [-2.27, 3.74, 51.95], [-8.33, 0.82, 52.23], [-0.35, 2.52, 51.34], [-6.57, 5.35, 51.31], [-10.9, 3.87, 50.82], [-4.78, 0.99, 50.85], [-8.83, 2.36, 50.09], [-2.75, 5.42, 49.97], [-0.82, 1.26, 49.38], [-7.05, 4.16, 49.34], [-11.36, 5.4, 48.72], [-5.14, 2.47, 48.72], [-9.35, 1.0, 47.85], [-3.13, 3.93, 47.85], [-7.55, 5.4, 47.41], [-1.33, 2.47, 47.41], [-11.86, 3.71, 46.77], [-5.64, 0.77, 46.77], [-9.96, 2.47, 46.11], [-3.74, 5.4, 46.11], [-8.16, 3.94, 45.68], [-1.94, 1.0, 45.68], [-6.15, 2.46, 44.81], [-12.37, 5.39, 44.81], [-10.46, 1.24, 44.16], [-4.25, 4.17, 44.16], [-8.55, 5.4, 43.52], [-2.33, 2.47, 43.52], [-6.53, 1.0, 42.64], [-0.32, 3.93, 42.64], [-4.74, 5.4, 42.21], [-10.95, 2.47, 42.21], [-9.05, 3.71, 41.56], [-2.83, 0.77, 41.56], [-7.15, 2.47, 40.9], [-0.93, 5.4, 40.9], [-5.35, 3.94, 40.47], [-11.57, 1.0, 40.47], [-3.34, 2.46, 39.6], [-9.56, 5.39, 39.6], [-7.65, 1.24, 38.95], [-1.44, 4.17, 38.95], [-5.74, 5.4, 38.31], [-11.96, 2.47, 38.31], [-3.72, 1.0, 37.44], [-9.94, 3.93, 37.44], [-1.93, 5.4, 37.0], [-8.14, 2.47, 37.0], [-6.24, 3.71, 36.35], [-0.02, 0.77, 36.35], [-4.34, 2.47, 35.7], [-10.55, 5.4, 35.7], [-2.54, 3.94, 35.26], [-8.76, 1.0, 35.26], [-0.53, 2.46, 34.39], [-6.75, 5.39, 34.39], [-4.73, 1.2, 33.78], [-11.14, 4.2, 33.72], [-2.94, 5.25, 32.92], [-9.28, 2.46, 33.17], [-1.0, 1.05, 32.12], [-7.14, 3.76, 32.44], [-11.65, 5.41, 31.74], [-5.26, 2.45, 31.87], [-3.58, 3.76, 30.75], [-9.67, 0.73, 31.25], [-1.66, 2.44, 30.29], [-7.74, 5.29, 30.79], [-12.26, 3.95, 29.92], [-5.77, 0.69, 30.42], [-10.11, 2.53, 29.4], [-8.27, 4.29, 28.82], [-6.54, 2.51, 28.77]], "largest_force_eV_per_A": 0.054}, "notes_on_the_results": {"warnings": ["CdSiAs₂'s bare levels, and so the dipole, are those of its partly filled plane, and may be far from a real surface's. So may the line-up, where the crystals hardly bond."]}, "run_times": ["structure search with the learned potential PET-MAD and D3 (146 atoms): 354 s on 16 vCPUs (AMD EPYC).", "r²SCAN+rVV10 potentials and edges of a bulk crystal in our DFT code, 2 runs (2 to 8 atoms): 9 to 13 s each on 16 vCPUs (Intel Xeon).", "HSE06 band edges of a bulk crystal in our DFT code, 2 runs (2 to 8 atoms): 7 to 12 s each on 16 vCPUs (AMD EPYC, Intel Xeon).", "r²SCAN+rVV10 relaxation of a slab in our DFT code, 3 runs (66 to 146 atoms): 43 to 894 s each on 16 vCPUs (AMD EPYC, Intel Xeon).", "r²SCAN+rVV10 single point of a slab in our DFT code, 3 runs (66 to 146 atoms): 35 to 317 s each on 16 vCPUs (AMD EPYC, Intel Xeon)."]}